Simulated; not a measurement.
{"formula": "GeNb2Se4", "space_group": "P2_1/c", "property": "orbital make-up of the electronic states", "method": {"name": "r²SCAN+rVV10, with Löwdin's projections of the states", "program": "our DFT code", "known_error": "In our tests on 61 crystals, our DFT code and VASP agreed within 0.05 eV on a centre and 1 point on a share nine times in ten, but another choice of orbitals often changes a share by 10 to 60% of itself, and typically moves a centre by 0.1 eV, or by 0.3 for an early metal's d and 0.7 for a metal's p."}, "notes": ["Our DFT code projects the states on free atoms' orbitals, made orthogonal by Löwdin's method, and our own script averages over energy, so counts and shares are approximate.", "A shell's centre is the mean energy of the middle 80% of its filled states, over all its element's atoms, and its marks are the means around their 10% and 90% points. Its count includes its share of the bonds, so a formally empty shell has one too.", "Energies are from the valence-band top, and states are counted down to −17 eV. A shell may have gaps between its marks, so its centre is a mean and needn't be a level. Weight in a distant band can pull a mark far out, and the centre too.", "The shares of the highest filled and the lowest empty state are means over any states that are degenerate with them. Those within 0.3 eV can differ, since a flatter band nearby can outweigh that state.", "The rest of the states lies in shells that aren't named, such as most elements' outer s, or in no orbital, as between the atoms. Most metals' empty p shells aren't projected on, so their neighbours' counts and shares take in part of that weight.", "These states are calculated without spin–orbit coupling, which would split Se 4p."], "caution": "The crystal's structure or ground state is in some doubt; see the notes after the results.", "structure": {"cell": {"a": 6.15, "b": 7.711, "c": 13.78, "beta": 108.56}, "sites": [["Ge", "4e", 0.2503, 0.1261, 0.2507], ["Nb", "4e", 0.1432, 0.0339, 0.7496], ["Nb", "4e", 0.3567, 0.7139, 0.7501], ["Se", "4e", 0.0551, 0.2389, 0.3816], ["Se", "4e", 0.1315, 0.7365, 0.3811], ["Se", "4e", 0.3683, 0.5145, 0.1182], ["Se", "4e", 0.4442, 0.0148, 0.1192]], "relaxed_in": "r²SCAN+rVV10", "starting_structure": "a guess, made by putting other elements into another crystal's structure, and relaxing or resizing it with learned potentials"}, "values": {"filled_shells": {"Ge 4s": {"electrons_per_atom": 1.4, "centre_eV": -9.4, "lower_mark_eV": -13.9, "upper_mark_eV": -4.0}, "Ge 4p": {"electrons_per_atom": 2.5, "centre_eV": null, "lower_mark_eV": null, "upper_mark_eV": -2.3}, "Nb 4d": {"electrons_per_atom": 4.2, "centre_eV": -3.22, "lower_mark_eV": null, "upper_mark_eV": -0.9}, "Se 4p": {"electrons_per_atom": 4.3, "centre_eV": -3.69, "lower_mark_eV": -6.0, "upper_mark_eV": -2.0}}, "shares_within_0.3_eV_of_the_valence_band_top_percent": {"Nb 4d": 73, "Se 4p": 18, "Ge 4p": 3, "Ge 4s": 1, "the rest": 5}, "shares_within_0.3_eV_of_the_conduction_band_bottom_percent": {"Nb 4d": 54, "Se 4p": 33, "Ge 4p": 5, "Ge 4s": 4, "the rest": 4}, "shares_of_the_highest_filled_state_percent": {"Nb 4d": 76, "Se 4p": 12, "Ge 4s": 3, "Ge 4p": 1, "the rest": 7}, "shares_of_the_lowest_empty_state_percent": {"Nb 4d": 55, "Se 4p": 31, "Ge 4p": 6, "Ge 4s": 3, "the rest": 5}}, "ground_state": {"method": "r²SCAN+rVV10", "program": "our DFT code", "energy_above_hull_meV_per_atom": 20, "magnetic_order": "none"}, "notes_on_the_results": {"notes": ["Part of Ge 4p lies far down, among the s bands, which pull its lower mark down to −12.4 eV, and can pull its centre too, which comes out at −4.96 eV, so neither is given as a value.", "Part of Nb 4d lies far down, among the s bands, which pull its lower mark down to −8.6 eV, so that isn't given as a value.", "The remaining notes are on the crystal's structure and ground state.", "In r²SCAN+rVV10, a gap as narrow as this crystal's is often half the real one, or less."]}, "run_times": {"this_property": ["Our DFT code, r²SCAN+rVV10 single point with density of states (28 atoms, 90 k-points, 360-point k-mesh for the density of states): 5.0 min on 16 vCPUs (AMD EPYC)."]}}